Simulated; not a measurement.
{"material": "P6/mmm TaB₂(10-12) on I-42d CdGeAs₂(101)", "family": "metals on semiconductors and insulators", "design": {"substrate": "CdGeAs2", "film": "TaB2", "fit": 1}, "method": "One abrupt interface between two stoichiometric slabs in vacuum, at 0 K, with the film strained to the substrate. Indices are on the axes of each space group's standard setting. Each crystal was relaxed beforehand in r²SCAN+rVV10 in VASP. The learned potential PET-MAD ranked its faces and endings, and with D3 chose the arrangement, and but for magnetic metals and some other magnets set the film's thinning and inner displacements and each slab's far face, which DFT holds as they are. r²SCAN+rVV10 in our DFT code (PAW, 480 eV, dipole correction) relaxed up to 6 Å on each side of the interface, and the same atoms of each slab alone, for up to three pairs of endings. The values are those of the pair with the highest work of separation less the cost of its two cuts, which is the potential's less what the bare slabs gain in DFT. Band edges are those of the unstrained bulk crystals in HSE06, plus any spin–orbit shift from r²SCAN in VASP, lined up by the atoms' potentials in each slab's middle, and followed to the interface along any field there.", "check_against_measurements": {"summary": "The barriers were compared with published measurements on 249 pairs, whatever face was measured and with a pair's two barriers related by its measured gap, and were 0.45 eV off for electrons and 0.53 for holes (root mean square), with the largest misses on wide gaps. Their differences between two substrates under one metal beat predicting none, though for electrons only narrowly without the gaps of over 5 eV, but those between two metals on one substrate didn't: they were 0.44 eV off against 0.38, though 70% of those measured at 0.2 eV or more had the right sign. The works were compared with those of 62 pairs, mostly from liquid drops on ceramics or glass and then raised by 28% (the median by which the solid metals' calculated surface energies exceed their liquids' measured surface tensions), and were 0.76 J/m² too high on average, most of all on nitrides, SiC and diamond, and their differences were worse than predicting none (1.04 against 0.54 J/m²). The dipole is unchecked. Where two metals' barriers were calculated to differ by 0.65 eV or more, the measured difference was typically a third of that, so a ranking of metals is the calculation's, and may not hold in real contacts. The 25 electron barriers that were calculated at 0.6 eV or less, with 1.5 eV or more for holes, were 0.5 eV too low on average. About a fifth of the library was added after this comparison: most of its magnets, ordered alloys and semimetals, every crystal of over 24 atoms, and those with Pr, Nd or a noble gas. Eleven electron barriers with those metals, seven of them Cr's, were then 0.77 eV off, or 0.43 without Cr on BN, which was 2.2 eV too low. Three more were stopped unfinished.", "properties": {"electron barrier": {"bar": "missed, with an error in a change of substrate of 0.63 eV, against a bar of 0.40 and 1.31 for predicting no change", "least_change_taken_as_resolved": "0.65 eV"}, "hole barrier": {"bar": "missed, with an error in a change of substrate of 0.80 eV, against a bar of 0.40 and 1.71 for predicting no change", "least_change_taken_as_resolved": "0.8 eV"}}, "failed": {"a barrier's change between two metals on one substrate": "an error of 0.44 eV, against a bar of 0.40 and 0.38 for predicting no change", "work of separation": "an error in a change of 1.04 J/m², against a bar of 0.45 and 0.54 for predicting no change"}}, "known_limit": "Against measurements of liquid metals on crystals with a gap, this method's works of separation did worse than predicting no change. They are those of ideal, clean faces, and can be many times the measured ones, above all on diamond, SiC and nitrides. Our DFT code often warns that a k-mesh, which is shifted off Γ, lacks the crystal's symmetry. For 107 bulk crystals with that warning, the HSE06 gaps were within 0.1 eV of VASP's. Its effect on the slabs is untested.", "warnings": ["Nothing tests how far the two crystals would react in time, or whether this interface could be grown. Other faces, endings or oxygen contents can give very different values."], "caution": "Some of these results are doubtful; see the notes after them.", "substrate": {"formula": "CdGeAs2", "space_group": "I-42d", "lattice_lengths_A": [5.96, 5.96, 11.266], "face": "(101)", "cells_in_the_ending": 2, "outer_planes_before_relaxing": "Cd, As at 0.7 Å, Cd at 1.3 Å, As₂ at 2.1 Å", "on_the_relaxed_bare_face": "each element's outermost atom lies at a depth of 0.0 Å for As, 0.5 Å for Cd and 2.1 Å for Ge", "hse06_gap_eV": 0.45, "r2scan_rvv10_gap_without_spin_orbit_coupling_eV": 0.15, "spin_orbit_coupling_included": true, "bare_ionisation_energy_eV": 4.88, "bare_electron_affinity_eV": 4.42}, "film": {"formula": "TaB2", "space_group": "P6/mmm", "lattice_lengths_A": [3.082, 3.082, 3.31], "face": "(10-12)", "cells_in_the_ending": 1, "outer_planes_before_relaxing": "Ta, B at 0.5 Å, B at 0.9 Å, Ta at 1.4 Å", "on_the_relaxed_bare_face": "each element's outermost atom lies at a depth of 0.0 Å for B and 0.1 Å for Ta", "note": "The lattice lengths are the unstrained crystal's, and the bare levels the strained film's.", "bare_work_function_eV": 4.23}, "fit": "4 cells of TaB₂(10-12) on 2 of CdGeAs₂(101), with [1-210] along [010], in 76.0 Å² and 176 atoms; the film is strained by +1.5% and −3.3% in the plane and +0.9% along its normal", "values": {"electron_barrier_eV": 0.26, "hole_barrier_eV": 0.19, "work_of_separation_J_per_m2": 2.32, "shortest_distance_across_A": 2.33, "interface_dipole_eV": -0.45}, "standard_errors": {"electron_barrier_eV": 0.2, "hole_barrier_eV": 0.2, "interface_dipole_eV": 0.2}, "definitions": {"electron_barrier_eV": "The substrate's conduction edge less the Fermi level.", "hole_barrier_eV": "The Fermi level less the substrate's valence edge.", "work_of_separation_J_per_m2": "The energy to part the interface into two relaxed slabs, with the film still strained.", "shortest_distance_across_A": "The shortest distance between an atom of the substrate and one of the film.", "interface_dipole_eV": "How far joining raises the film's levels against the substrate's, from where a common vacuum level puts them.", "standard_errors": "Rough allowances for tied endings, a field in a slab, charge in r²SCAN's bands or a semimetal's gap on the k-mesh. They aren't statistical, and leave out the method's own error."}, "search": ["the learned potential PET-MAD, with D3's dispersion, relaxed 32 placings of 2 pairs of endings, and has a work of separation of 2.46 J/m² for this one", "CdGeAs₂(101) is made neutral by a partly filled outer plane, and ends, before relaxing and in 2 cells of its face, in Cd, As at 0.7 Å, Cd at 1.3 Å, As₂ at 2.1 Å", "TaB₂ ends, before relaxing and in one cell of its face, in Ta, B at 0.5 Å, B at 0.9 Å, Ta at 1.4 Å"], "other_endings": ["in the same DFT with TaB₂ ending in B, B at 0.5 Å, Ta at 0.9 Å, B at 1.4 Å, which ranks 1.34 J/m² behind: electron barrier 0.33 eV, hole barrier 0.12 eV, dipole +0.22 eV and work of separation 1.07 J/m², with a bare work function of 4.97 eV for TaB₂ and B–As nearest across (its joined cell's furthest atom, of As, moved 1.77 Å; less sure, for charge in r²SCAN's own bands and a rearranged joined cell)"], "bonding": "shortest distance across 2.33 Å (B–Ge, the film's atom first); contacts within 1.17 times their covalent radii and 0.7 Å of both atoms' shortest: B–Ge 1.3 per nm² at 2.33 Å, Ta–As 13.2 per nm² at 2.60–3.01 Å, Ta–Ge 3.9 per nm² at 2.71–2.89 Å, Ta–Cd 6.6 per nm² at 2.89–3.15 Å", "structure": {"cell_A": [[5.96, 0.0, 0.0], [0.0, 12.745, 0.0], [0.0, 0.0, 51.2]], "symbols": "Cd As Cd As As Ge Ge As As Ge Ge As As Cd Cd As As Cd Cd As As Ge Ge As As Ge Ge As As Cd Cd As As Cd Cd As As Ge Ge As As Ge Ge As As Cd Cd As As Cd Cd As As Ge Ge As As Ge Ge As As Cd Cd As As Cd Cd As As Ge Ge As As Ge Ge As As Cd As Cd B B Ta B B Ta B B Ta B B Ta B B Ta B B Ta B B Ta B B Ta B B Ta B B Ta B B Ta B B Ta B B Ta B B Ta B B Ta B B Ta B B Ta B B Ta B B Ta B B Ta B B Ta B B Ta B B Ta B B Ta B B Ta B B Ta B B Ta B B Ta B B Ta B B Ta B B Ta B B Ta", "substrate_atoms": 80, "positions_from_the_learned_potential_A": [[2.91, 5.74, 7.17], [0.98, 7.26, 6.69], [2.51, 9.0, 7.96], [1.27, 11.3, 8.22], [4.72, 4.45, 8.37], [2.65, 0.14, 9.37], [0.04, 6.52, 8.81], [4.61, 8.47, 9.48], [1.61, 2.26, 9.18], [5.91, 10.43, 10.1], [3.03, 4.04, 10.14], [4.54, 12.38, 10.71], [1.52, 5.92, 10.68], [0.11, 1.72, 11.36], [2.96, 7.97, 11.48], [1.3, 9.92, 12.09], [4.32, 3.53, 12.13], [2.98, 11.85, 12.76], [5.96, 5.48, 12.76], [1.49, 1.13, 13.57], [4.47, 7.5, 13.57], [2.98, 2.99, 14.08], [5.96, 9.36, 14.08], [4.64, 11.3, 14.74], [1.66, 4.93, 14.74], [5.96, 0.5, 15.4], [2.98, 6.87, 15.4], [4.47, 2.36, 15.91], [1.49, 8.73, 15.91], [5.96, 4.38, 16.71], [2.98, 10.76, 16.71], [1.32, 12.7, 17.37], [4.3, 6.33, 17.37], [2.98, 1.89, 18.03], [5.96, 8.27, 18.03], [1.49, 3.92, 18.84], [4.47, 10.29, 18.84], [2.98, 5.78, 19.35], [5.96, 12.15, 19.35], [4.64, 1.35, 20.01], [1.66, 7.72, 20.01], [5.96, 3.29, 20.67], [2.98, 9.66, 20.67], [4.47, 5.15, 21.17], [1.49, 11.52, 21.17], [5.96, 7.17, 21.98], [2.98, 0.8, 21.98], [1.32, 2.74, 22.64], [4.3, 9.11, 22.64], [2.98, 4.68, 23.3], [5.96, 11.05, 23.3], [1.49, 6.7, 24.11], [4.47, 0.33, 24.11], [2.98, 8.56, 24.62], [5.96, 2.19, 24.62], [4.64, 4.13, 25.28], [1.66, 10.51, 25.28], [5.96, 6.07, 25.93], [2.98, 12.45, 25.93], [4.47, 7.94, 26.44], [1.49, 1.56, 26.44], [5.96, 9.96, 27.25], [2.98, 3.59, 27.25], [1.2, 5.42, 27.94], [4.41, 11.98, 27.86], [2.77, 7.46, 28.38], [5.79, 1.35, 28.59], [1.52, 9.53, 29.3], [4.32, 3.35, 29.47], [2.98, 11.42, 29.72], [5.5, 5.5, 29.84], [3.85, 5.98, 32.61], [1.76, 0.78, 30.3], [0.24, 6.76, 32.79], [2.9, 2.75, 31.39], [3.94, 10.14, 31.76], [0.75, 4.06, 31.62], [0.84, 9.34, 31.75], [4.11, 12.48, 32.66], [0.93, 12.62, 32.47], [2.55, 6.16, 44.51], [1.06, 5.37, 44.25], [1.06, 7.66, 43.67], [1.06, 10.16, 43.44], [5.53, 9.41, 42.98], [2.55, 5.4, 42.31], [2.55, 7.86, 41.87], [1.06, 7.07, 41.4], [1.06, 9.48, 40.97], [1.06, 5.51, 40.46], [5.53, 4.74, 40.0], [2.55, 7.17, 39.54], [2.55, 9.6, 39.08], [1.06, 8.84, 38.61], [1.06, 4.89, 38.09], [1.06, 7.3, 37.66], [5.52, 6.53, 37.17], [2.55, 8.96, 36.75], [2.55, 4.98, 36.18], [1.06, 10.58, 35.81], [1.06, 6.65, 35.37], [1.07, 8.99, 34.78], [5.54, 8.28, 34.45], [5.53, 10.6, 34.04], [2.55, 12.54, 44.51], [1.06, 11.74, 44.25], [1.06, 1.29, 43.67], [1.06, 3.79, 43.44], [5.53, 3.03, 42.98], [2.55, 11.77, 42.31], [2.55, 1.49, 41.87], [1.06, 0.69, 41.4], [1.06, 3.11, 40.97], [1.06, 11.88, 40.46], [5.53, 11.11, 40.0], [2.55, 0.8, 39.54], [2.55, 3.23, 39.07], [1.06, 2.47, 38.6], [1.06, 11.26, 38.12], [1.06, 0.94, 37.66], [5.53, 0.17, 37.2], [2.55, 2.59, 36.71], [2.55, 11.36, 36.24], [1.06, 4.21, 35.74], [1.06, 0.27, 35.39], [1.06, 2.56, 34.69], [5.53, 1.85, 34.44], [5.55, 4.22, 33.94], [5.53, 6.16, 44.51], [4.04, 5.37, 44.25], [4.04, 7.66, 43.67], [4.04, 10.16, 43.44], [2.55, 9.41, 42.98], [5.53, 5.4, 42.31], [5.53, 7.86, 41.87], [4.04, 7.07, 41.4], [4.04, 9.48, 40.97], [4.04, 5.51, 40.46], [2.55, 4.74, 40.0], [5.53, 7.17, 39.54], [5.53, 9.6, 39.08], [4.04, 8.83, 38.61], [4.04, 4.89, 38.1], [4.04, 7.3, 37.64], [2.56, 6.53, 37.18], [5.53, 8.96, 36.73], [5.52, 4.98, 36.2], [4.03, 10.57, 35.8], [4.03, 6.63, 35.27], [4.04, 8.98, 34.76], [2.55, 8.27, 34.44], [2.55, 10.59, 34.0], [5.53, 12.54, 44.51], [4.04, 11.74, 44.25], [4.04, 1.29, 43.67], [4.04, 3.79, 43.44], [2.55, 3.03, 42.98], [5.53, 11.77, 42.31], [5.53, 1.49, 41.87], [4.04, 0.69, 41.4], [4.04, 3.11, 40.97], [4.04, 11.88, 40.46], [2.55, 11.11, 40.0], [5.53, 0.8, 39.54], [5.53, 3.23, 39.07], [4.04, 2.47, 38.6], [4.04, 11.26, 38.12], [4.04, 0.94, 37.65], [2.55, 0.17, 37.2], [5.53, 2.6, 36.71], [5.53, 11.36, 36.25], [4.04, 4.2, 35.75], [4.04, 0.26, 35.34], [4.04, 2.58, 34.68], [2.54, 1.85, 34.45], [2.56, 4.14, 33.89]], "relaxed_positions_A": [[2.91, 5.74, 7.17], [0.98, 7.26, 6.69], [2.51, 9.0, 7.96], [1.27, 11.3, 8.22], [4.72, 4.45, 8.37], [2.65, 0.14, 9.37], [0.04, 6.52, 8.81], [4.61, 8.47, 9.48], [1.61, 2.26, 9.18], [5.91, 10.43, 10.1], [3.03, 4.04, 10.14], [4.54, 12.38, 10.71], [1.52, 5.92, 10.68], [0.11, 1.72, 11.36], [2.96, 7.97, 11.48], [1.3, 9.92, 12.09], [4.32, 3.53, 12.13], [2.98, 11.85, 12.76], [5.96, 5.48, 12.76], [1.49, 1.13, 13.57], [4.47, 7.5, 13.57], [2.98, 2.99, 14.08], [5.96, 9.36, 14.08], [4.64, 11.3, 14.74], [1.66, 4.93, 14.74], [5.96, 0.5, 15.4], [2.98, 6.87, 15.4], [4.47, 2.36, 15.91], [1.49, 8.73, 15.91], [5.96, 4.38, 16.71], [2.98, 10.76, 16.71], [1.32, 12.7, 17.37], [4.3, 6.33, 17.37], [2.98, 1.89, 18.03], [5.96, 8.27, 18.03], [1.49, 3.92, 18.84], [4.47, 10.29, 18.84], [2.98, 5.78, 19.35], [5.96, 12.15, 19.35], [4.64, 1.35, 20.01], [1.66, 7.72, 20.01], [5.96, 3.29, 20.67], [2.98, 9.66, 20.67], [4.47, 5.15, 21.17], [1.49, 11.52, 21.17], [5.96, 7.17, 21.98], [2.98, 0.8, 21.98], [1.32, 2.74, 22.64], [4.3, 9.11, 22.64], [2.98, 4.68, 23.3], [5.96, 11.05, 23.3], [1.49, 6.7, 24.11], [4.47, 0.33, 24.11], [2.98, 8.56, 24.62], [5.96, 2.19, 24.62], [4.64, 4.13, 25.28], [1.66, 10.51, 25.28], [5.96, 6.07, 25.93], [2.98, 12.45, 25.93], [4.47, 7.94, 26.44], [1.49, 1.56, 26.44], [5.96, 9.96, 27.25], [2.98, 3.59, 27.25], [1.18, 5.42, 27.97], [4.42, 11.99, 27.86], [2.82, 7.42, 28.41], [5.76, 1.41, 28.54], [1.54, 9.51, 29.3], [4.33, 3.4, 29.5], [2.94, 11.44, 29.69], [5.44, 5.61, 29.8], [3.85, 5.95, 32.64], [1.72, 0.81, 30.29], [0.22, 6.75, 32.81], [2.85, 2.78, 31.38], [3.92, 10.19, 31.78], [0.69, 4.07, 31.57], [0.79, 9.25, 31.73], [4.06, 12.49, 32.71], [0.91, 12.55, 32.46], [2.54, 6.18, 44.54], [1.05, 5.38, 44.28], [1.05, 7.67, 43.7], [1.05, 10.17, 43.47], [5.52, 9.42, 43.01], [2.54, 5.41, 42.34], [2.54, 7.87, 41.9], [1.05, 7.08, 41.43], [1.05, 9.5, 41.0], [1.05, 5.52, 40.49], [5.52, 4.75, 40.03], [2.54, 7.19, 39.57], [2.54, 9.59, 39.12], [1.04, 8.83, 38.64], [1.05, 4.88, 38.14], [1.04, 7.28, 37.67], [5.51, 6.52, 37.19], [2.54, 8.94, 36.79], [2.54, 4.96, 36.2], [1.04, 10.56, 35.83], [1.04, 6.63, 35.38], [1.05, 8.96, 34.81], [5.52, 8.26, 34.46], [5.5, 10.56, 34.05], [2.54, 12.55, 44.54], [1.05, 11.75, 44.28], [1.05, 1.3, 43.7], [1.05, 3.8, 43.47], [5.52, 3.04, 43.01], [2.54, 11.78, 42.34], [2.54, 1.5, 41.9], [1.05, 0.71, 41.43], [1.05, 3.12, 41.0], [1.05, 11.9, 40.49], [5.52, 11.13, 40.03], [2.54, 0.81, 39.57], [2.54, 3.22, 39.1], [1.05, 2.47, 38.63], [1.04, 11.24, 38.17], [1.05, 0.92, 37.67], [5.51, 0.15, 37.21], [2.54, 2.59, 36.76], [2.53, 11.33, 36.26], [1.06, 4.19, 35.77], [1.05, 0.27, 35.41], [1.06, 2.48, 34.59], [5.52, 1.83, 34.46], [5.57, 4.18, 33.95], [5.52, 6.18, 44.54], [4.03, 5.38, 44.28], [4.03, 7.67, 43.7], [4.03, 10.17, 43.47], [2.54, 9.42, 43.01], [5.52, 5.41, 42.34], [5.52, 7.87, 41.9], [4.03, 7.08, 41.43], [4.03, 9.5, 41.0], [4.03, 5.52, 40.49], [2.54, 4.75, 40.03], [5.52, 7.19, 39.57], [5.51, 9.59, 39.11], [4.03, 8.83, 38.65], [4.02, 4.9, 38.14], [4.02, 7.29, 37.67], [2.54, 6.52, 37.2], [5.5, 8.94, 36.78], [5.52, 4.96, 36.21], [4.02, 10.55, 35.83], [4.0, 6.61, 35.28], [4.01, 8.94, 34.78], [2.52, 8.24, 34.48], [2.53, 10.55, 34.01], [5.52, 12.55, 44.54], [4.03, 11.75, 44.28], [4.03, 1.3, 43.7], [4.03, 3.8, 43.47], [2.54, 3.04, 43.01], [5.52, 11.78, 42.34], [5.52, 1.5, 41.9], [4.03, 0.71, 41.43], [4.03, 3.12, 41.0], [4.03, 11.9, 40.49], [2.54, 11.13, 40.03], [5.52, 0.81, 39.57], [5.52, 3.22, 39.1], [4.03, 2.46, 38.62], [4.02, 11.25, 38.16], [4.03, 0.92, 37.68], [2.54, 0.15, 37.21], [5.52, 2.59, 36.75], [5.51, 11.33, 36.26], [4.03, 4.18, 35.79], [4.03, 0.25, 35.35], [4.05, 2.56, 34.7], [2.55, 1.82, 34.47], [2.57, 4.09, 33.92]], "largest_force_eV_per_A": 0.054}, "notes_on_the_results": {"warnings": ["CdGeAs₂'s bare levels, and so the dipole, are those of its partly filled plane, and may be far from a real surface's. So may the line-up, where the crystals hardly bond.", "The Fermi level has reached r²SCAN's own conduction band, whose carriers hold it back, so the barriers are less sure. The edges are read just behind the relaxed atoms.", "The joined cell has rearranged, moving an atom of Cd in CdGeAs₂ by 4.4 Å, and another search could end elsewhere.", "The crystals have begun to react or mix, and the values include that. These atoms have lost at least half of their shortest bonds to their own crystal, and are bonded to the other: 1 As of CdGeAs₂ (from Ge to Ta)."]}, "run_times": ["structure search with the learned potential PET-MAD and D3 (176 atoms): 526 s on 16 vCPUs (AMD EPYC).", "r²SCAN+rVV10 potentials and edges of a bulk crystal in our DFT code (8 atoms): 8 s on 16 vCPUs (AMD EPYC).", "HSE06 band edges of a bulk crystal in our DFT code (8 atoms): 21 s on 16 vCPUs (AMD EPYC).", "r²SCAN+rVV10 relaxation of a slab in our DFT code, 5 runs (80 to 176 atoms): 112 to 1,798 s each on 16 vCPUs (AMD EPYC, Intel Xeon).", "r²SCAN+rVV10 single point of a slab in our DFT code, 2 runs (176 atoms): 240 to 544 s each on 60 vCPUs (AMD EPYC, Intel Xeon).", "r²SCAN+rVV10 single point of a slab in our DFT code, 3 runs (80 to 96 atoms): 65 to 179 s each on 16 vCPUs (AMD EPYC)."]}